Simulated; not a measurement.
{"formula": "Fr3PtO4", "space_group": "I4/mmm", "property": "orbital make-up of the electronic states", "method": {"name": "r²SCAN, with Löwdin's projections of the states", "program": "our DFT code", "known_error": "In our tests on 61 crystals, our DFT code and VASP agreed within 0.05 eV on a centre and 1 point on a share nine times in ten, but another choice of orbitals often changes a share by 10 to 60% of itself, and typically moves a centre by 0.1 eV, or by 0.3 for an early metal's d and 0.7 for a metal's p."}, "notes": ["Our DFT code projects the states on free atoms' orbitals, made orthogonal by Löwdin's method, and our own script averages over energy, so counts and shares are approximate.", "A shell's centre is the mean energy of the middle 80% of its filled states, over all its element's atoms, and its marks are the means around their 10% and 90% points. Its count includes its share of the bonds, so a formally empty shell has one too.", "What a shell has below the lowest energy that is counted, as in the 2s bands of N, O and F, is left out, so its count can be short.", "Energies are from the valence-band top, and states are counted down to −12 eV. A shell may have gaps between its marks, so its centre is a mean and needn't be a level. Weight in a distant band can pull a mark far out, and the centre too.", "The shares of the highest filled and the lowest empty state are means over any states that are degenerate with them. Those within 0.3 eV can differ, since a flatter band nearby can outweigh that state.", "The rest of the states lies in shells that aren't named, such as most elements' outer s, or in no orbital, as between the atoms. Most metals' empty p shells aren't projected on, so their neighbours' counts and shares take in part of that weight.", "These states are calculated without spin–orbit coupling, which would split Pt 5d.", "The remaining notes are on the crystal's structure and ground state.", "Nearly all the compounds of Fr from which the hull is built are copies of like elements' compounds, so a missing competing phase is likelier than usual.", "The magnetic orders were compared without spin–orbit coupling, which is strong on Pt, and can change which is lowest.", "r²SCAN can choose the wrong magnetic order, or give one to a crystal that really has none."], "caution": "The crystal's structure or ground state is in some doubt; see the notes after the results.", "structure": {"cell": {"a": 6.982, "c": 8.053}, "sites": [["Fr", "2a", 0, 0, 0], ["Fr", "4d", 0, 0.5, 0.25], ["Pt", "2b", 0, 0, 0.5], ["O", "8h", 0.3087, 0.3087, 0]], "relaxed_in": "r²SCAN", "starting_structure": "a guess, made by putting other elements into another crystal's structure, with its cell estimated from like compounds, by learned potentials and a fit to DFT's volumes"}, "values": {"filled_shells": {"Pt 5d": {"electrons_per_atom": 7.4, "centre_eV": -4.36, "lower_mark_eV": -6.3, "upper_mark_eV": -1.2}, "O 2p": {"electrons_per_atom": 5.0, "centre_eV": -2.31, "lower_mark_eV": -5.8, "upper_mark_eV": -0.5}}, "shares_within_0.3_eV_of_the_valence_band_top_percent": {"O 2p": 77, "Pt 5d": 18, "the rest": 5}, "shares_within_0.3_eV_of_the_conduction_band_bottom_percent": {"O 2p": 62, "Pt 5d": 32, "the rest": 6}, "shares_of_the_highest_filled_state_percent": {"O 2p": 75, "Pt 5d": 21, "the rest": 4}, "shares_of_the_lowest_empty_state_percent": {"O 2p": 61, "Pt 5d": 30, "the rest": 9}}, "ground_state": {"method": "r²SCAN", "program": "our DFT code", "energy_above_hull_meV_per_atom": 0, "magnetic_order": "antiferromagnetic"}, "notes_on_the_results": {"notes": ["The remaining notes are on the crystal's structure and ground state.", "Without a U, the gap in r²SCAN of a compound with moments on an open d shell can be several times too narrow."]}, "run_times": {"this_property": ["Our DFT code, r²SCAN single point with density of states (16 atoms, 100 k-points, 448-point k-mesh for the density of states, spin-polarised): 45 s on 16 vCPUs (Intel Xeon)."]}}